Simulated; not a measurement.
{"formula": "La2PdAu", "space_group": "Pmc2_1", "property": "Bader charges", "method": {"name": "r²SCAN, with Bader's analysis of the density", "program": "our DFT code", "known_error": "In our tests on over 100 crystals, our DFT code's and VASP's mean charges of an element differed by 0.01 e in the median, and by about 0.3 e at most, in perchlorates, where our DFT code's match a calculation with all the electrons."}, "notes": ["A Bader charge is not an oxidation state: in a salt it's usually smaller, and in an alloy it also counts how the atoms share the space.", "Our own script averages the atoms' charges, and gives any maximum of the density on a bond between two like atoms of a non-metal or metalloid to those atoms.", "Electrons between the atoms, as in an electride, count as an atom's unless the density has a maximum there.", "The values leave out spin–orbit coupling."], "values": {"mean_charges_e": {"La": 1.41, "Pd": -1.34, "Au": -1.48}, "mean_basin_volumes_Å3": {"La": 23.9, "Pd": 28.3, "Au": 30.5}}, "structure": {"cell": {"a": 4.807, "b": 5.837, "c": 7.595}, "sites": [["La", "2a", 0, 0.1149, 0], ["La", "2b", 0.5, 0.3942, 0.3728], ["Pd", "2a", 0, 0.3991, 0.6435], ["Au", "2b", 0.5, 0.102, 0.7251]], "relaxed_in": "r²SCAN", "starting_structure": "a guess, made by putting other elements into a known structure and scaling its cell"}, "ground_state": {"method": "r²SCAN", "program": "our DFT code", "energy_above_hull_meV_per_atom": 4, "magnetic_order": "none"}, "run_times": {"this_property": ["Our DFT code, r²SCAN single point with Bader charges (8 atoms, 420 k-points): 83 s on 4 vCPUs (Intel Xeon)."]}}